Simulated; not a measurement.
{"series": "Cu clusters on bare IrO₂(110)", "what_changes": "the number of atoms", "about": "These values are gathered from the members' own records, and the series may have further members that aren't given here. A pair of members is compared in the methods that have both. The methods disagree on it if two put it in opposite orders, each by more than any stated margin, and it's otherwise too close to tell if one is within that margin. Signs are counted likewise. A percentage is null where the mean size is within the margin. Agreement between methods doesn't show that they're right.", "quantities": [{"quantity": "binding of the last atom, against a lone adatom, in eV", "methods_and_checks": ["Slab DFT in our DFT code, on the lowest flat and heaped clusters that a search with learned potentials and DFT found. Each semilocal method relaxed those, and any hybrid's or VASP's values are single points. A positive binding is a gain. One that breaks or much stretches a bond of the slab counts as reacted, and is used only where no other was found, or where most clusters react. A cluster is heaped if an atom sits on top of others, or stands over 1.2 Å above one and clearly further from the slab, so an upright one counts. Any other is called flat, and can be tilted, puckered or even three-dimensional. Either may be a saddle. This method missed our own marks against measurements. In r²SCAN+rVV10, dimers' binding on metals had a median error of 47% (0.09 eV; always guessing the measured median gives 34%), too strong in 6 of 14, with the right sign in 10 of 11 changes over 0.1 eV. Lone atoms' binding, nearly all on metals, had a median error of 26% (0.53 eV; always guessing the measured median gives 15%), too strong in 21 of 26, with the right sign in 48 of 62 changes over 0.1 eV. Whether the flat cluster of six is the lower gave the observed wetting in 50 of 59 pairs, and wrongly said 'wets' in 9 and 'does not wet' in 0, while guessing that metals alone are wetted gets 50. No nitride, silica or passivated face was among these. The search can miss a form's lowest cluster, and the slab, its mesh or a sheet's cell can be too small. A search of twice the effort from another seed, on 25 random pairs whose surface mostly stays intact, ended over 0.1 eV lower for 8 of 129 structures and as much higher for 1 (by at most 1.2 eV, or 11% of that one's binding against free atoms). It found 6 forms that the first hadn't, and missed 3. With a denser mesh (and a metal one layer thicker) or a wider sheet, the binding per atom of 12 clusters of four against free atoms moved by at most 0.09 eV (2%). Heaped less flat moved by at most 0.11 eV (10% of its mean size), but for one case whose new search missed the lowest heap, by 2.0 eV."], "members": [{"member": "2 atoms", "note": "Its own record lists doubts.", "r²SCAN+rVV10": 0.9, "RPBE": 0.68, "PBEsol": 0.85}, {"member": "3 atoms", "note": "Its own record lists doubts.", "r²SCAN+rVV10": 0.25, "RPBE": 0.11, "PBEsol": 0.3}, {"member": "4 atoms", "note": "Its own record lists doubts.", "r²SCAN+rVV10": 1.01, "RPBE": 0.74, "PBEsol": 1.01}, {"member": "5 atoms", "note": "Its own record lists doubts.", "r²SCAN+rVV10": 0.36, "RPBE": 0.39, "PBEsol": 0.46}, {"member": "6 atoms", "note": "Its own record lists doubts.", "r²SCAN+rVV10": 0.5, "RPBE": 0.15, "PBEsol": 0.39}], "agreement": {"margin": 0.05, "all methods": {"on_each_member's_sign": {"agree": 5, "disagree": 0}, "on_each_pair's_order": {"agree": 8, "disagree": 1, "too_close_to_tell": 1}}, "RPBE against r²SCAN+rVV10": {"on_each_member's_sign": {"agree": 5, "disagree": 0}, "on_each_pair's_order": {"agree": 8, "disagree": 1, "too_close_to_tell": 1}, "mean_difference": -0.19, "mean_absolute_difference_as_percent_of_the_mean_size": 33.4, "mean_absolute_difference_in_changes_between_members_as_percent_of_their_mean_size": 43.2}, "PBEsol against r²SCAN+rVV10": {"on_each_member's_sign": {"agree": 5, "disagree": 0}, "on_each_pair's_order": {"agree": 9, "disagree": 1}, "mean_difference": -0.002, "mean_absolute_difference_as_percent_of_the_mean_size": 10.3, "mean_absolute_difference_in_changes_between_members_as_percent_of_their_mean_size": 25.2}}}, {"quantity": "energy per atom over the bulk metal, in eV", "methods_and_checks": ["Slab DFT in our DFT code, on the lowest flat and heaped clusters that a search with learned potentials and DFT found. Each semilocal method relaxed those, and any hybrid's or VASP's values are single points. A positive binding is a gain. One that breaks or much stretches a bond of the slab counts as reacted, and is used only where no other was found, or where most clusters react. A cluster is heaped if an atom sits on top of others, or stands over 1.2 Å above one and clearly further from the slab, so an upright one counts. Any other is called flat, and can be tilted, puckered or even three-dimensional. Either may be a saddle. This method missed our own marks against measurements. In r²SCAN+rVV10, dimers' binding on metals had a median error of 47% (0.09 eV; always guessing the measured median gives 34%), too strong in 6 of 14, with the right sign in 10 of 11 changes over 0.1 eV. Lone atoms' binding, nearly all on metals, had a median error of 26% (0.53 eV; always guessing the measured median gives 15%), too strong in 21 of 26, with the right sign in 48 of 62 changes over 0.1 eV. Whether the flat cluster of six is the lower gave the observed wetting in 50 of 59 pairs, and wrongly said 'wets' in 9 and 'does not wet' in 0, while guessing that metals alone are wetted gets 50. No nitride, silica or passivated face was among these. The search can miss a form's lowest cluster, and the slab, its mesh or a sheet's cell can be too small. A search of twice the effort from another seed, on 25 random pairs whose surface mostly stays intact, ended over 0.1 eV lower for 8 of 129 structures and as much higher for 1 (by at most 1.2 eV, or 11% of that one's binding against free atoms). It found 6 forms that the first hadn't, and missed 3. With a denser mesh (and a metal one layer thicker) or a wider sheet, the binding per atom of 12 clusters of four against free atoms moved by at most 0.09 eV (2%). Heaped less flat moved by at most 0.11 eV (10% of its mean size), but for one case whose new search missed the lowest heap, by 2.0 eV."], "members": [{"member": "2 atoms", "note": "Its own record lists doubts.", "r²SCAN+rVV10": 0.34, "RPBE": 0.33, "PBEsol": 0.51}, {"member": "3 atoms", "note": "Its own record lists doubts.", "r²SCAN+rVV10": 0.41, "RPBE": 0.41, "PBEsol": 0.55}, {"member": "4 atoms", "note": "Its own record lists doubts.", "r²SCAN+rVV10": 0.25, "RPBE": 0.29, "PBEsol": 0.39}, {"member": "5 atoms", "note": "Its own record lists doubts.", "r²SCAN+rVV10": 0.29, "RPBE": 0.29, "PBEsol": 0.41}, {"member": "6 atoms", "note": "Its own record lists doubts.", "r²SCAN+rVV10": 0.29, "RPBE": 0.33, "PBEsol": 0.43}], "agreement": {"margin": 0.04, "all methods": {"on_each_member's_sign": {"agree": 5, "disagree": 0}, "on_each_pair's_order": {"agree": 3, "disagree": 0, "too_close_to_tell": 7}}, "RPBE against r²SCAN+rVV10": {"on_each_member's_sign": {"agree": 5, "disagree": 0}, "on_each_pair's_order": {"agree": 4, "disagree": 0, "too_close_to_tell": 6}, "mean_difference": 0.014, "mean_absolute_difference_as_percent_of_the_mean_size": 5.7, "mean_absolute_difference_in_changes_between_members_as_percent_of_their_mean_size": 37.8}, "PBEsol against r²SCAN+rVV10": {"on_each_member's_sign": {"agree": 5, "disagree": 0}, "on_each_pair's_order": {"agree": 6, "disagree": 0, "too_close_to_tell": 4}, "mean_difference": 0.142, "mean_absolute_difference_as_percent_of_the_mean_size": 44.9, "mean_absolute_difference_in_changes_between_members_as_percent_of_their_mean_size": 27.0}}}, {"quantity": "heaped less flat, for the whole cluster (positive if flat is lower), in eV", "methods_and_checks": ["Slab DFT in our DFT code, on the lowest flat and heaped clusters that a search with learned potentials and DFT found. Each semilocal method relaxed those, and any hybrid's or VASP's values are single points. A positive binding is a gain. One that breaks or much stretches a bond of the slab counts as reacted, and is used only where no other was found, or where most clusters react. A cluster is heaped if an atom sits on top of others, or stands over 1.2 Å above one and clearly further from the slab, so an upright one counts. Any other is called flat, and can be tilted, puckered or even three-dimensional. Either may be a saddle. This method missed our own marks against measurements. In r²SCAN+rVV10, dimers' binding on metals had a median error of 47% (0.09 eV; always guessing the measured median gives 34%), too strong in 6 of 14, with the right sign in 10 of 11 changes over 0.1 eV. Lone atoms' binding, nearly all on metals, had a median error of 26% (0.53 eV; always guessing the measured median gives 15%), too strong in 21 of 26, with the right sign in 48 of 62 changes over 0.1 eV. Whether the flat cluster of six is the lower gave the observed wetting in 50 of 59 pairs, and wrongly said 'wets' in 9 and 'does not wet' in 0, while guessing that metals alone are wetted gets 50. No nitride, silica or passivated face was among these. The search can miss a form's lowest cluster, and the slab, its mesh or a sheet's cell can be too small. A search of twice the effort from another seed, on 25 random pairs whose surface mostly stays intact, ended over 0.1 eV lower for 8 of 129 structures and as much higher for 1 (by at most 1.2 eV, or 11% of that one's binding against free atoms). It found 6 forms that the first hadn't, and missed 3. With a denser mesh (and a metal one layer thicker) or a wider sheet, the binding per atom of 12 clusters of four against free atoms moved by at most 0.09 eV (2%). Heaped less flat moved by at most 0.11 eV (10% of its mean size), but for one case whose new search missed the lowest heap, by 2.0 eV."], "members": [{"member": "3 atoms", "note": "Its own record lists doubts.", "r²SCAN+rVV10": 0.81, "RPBE": 0.3, "PBEsol": 0.7}, {"member": "4 atoms", "note": "Its own record lists doubts.", "r²SCAN+rVV10": 1.33, "RPBE": 0.84, "PBEsol": 1.11}, {"member": "5 atoms", "note": "Its own record lists doubts.", "r²SCAN+rVV10": -0.41, "RPBE": -0.52, "PBEsol": -0.49}, {"member": "6 atoms", "note": "Its own record lists doubts.", "r²SCAN+rVV10": 0.73, "RPBE": 0.27, "PBEsol": 0.47}], "agreement": {"margin": 0.05, "all methods": {"on_each_member's_sign": {"agree": 4, "disagree": 0}, "on_each_pair's_order": {"agree": 5, "disagree": 0, "too_close_to_tell": 1}}, "RPBE against r²SCAN+rVV10": {"on_each_member's_sign": {"agree": 4, "disagree": 0}, "on_each_pair's_order": {"agree": 5, "disagree": 0, "too_close_to_tell": 1}, "mean_difference": -0.393, "mean_absolute_difference_as_percent_of_the_mean_size": 47.9, "mean_absolute_difference_in_changes_between_members_as_percent_of_their_mean_size": 23.2}, "PBEsol against r²SCAN+rVV10": {"on_each_member's_sign": {"agree": 4, "disagree": 0}, "on_each_pair's_order": {"agree": 6, "disagree": 0}, "mean_difference": -0.168, "mean_absolute_difference_as_percent_of_the_mean_size": 20.4, "mean_absolute_difference_in_changes_between_members_as_percent_of_their_mean_size": 12.3}}}]}